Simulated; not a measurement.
{"formula": "Sr6Si2NCl", "space_group": "Fm-3m", "property": "band gap", "method": {"name": "HSE06, without phonons or spin–orbit coupling, but for the values that name the coupling", "program": "dft", "known_error": "In our tests on 27 semiconductors to which it gave under 1 eV, HSE06 missed the measured gap by 0.2 eV on average."}, "notes": ["The change that spin–orbit coupling makes to the gap is from HSE06 made self-consistent with it."], "structure": {"cell": {"a": 10.59}, "sites": [["Sr", "24e", 0.2339, 0, 0], ["Si", "8c", 0.25, 0.25, 0.25], ["N", "4a", 0, 0, 0], ["Cl", "4b", 0.5, 0.5, 0.5]], "relaxed_in": "r²SCAN+rVV10", "starting_structure": "a guess, made by putting other elements into a known structure and scaling its cell"}, "values": {"band_gap_eV": 0.47, "gap_type": "direct", "valence_top_at": "Γ", "conduction_bottom_at": "Γ", "least_direct_gap_eV": 0.47, "band_gap_with_spin_orbit_eV": 0.46, "least_direct_gap_with_spin_orbit_eV": 0.46}, "ground_state": {"method": "r²SCAN+rVV10", "program": "dft", "energy_above_hull_meV_per_atom": 153, "band_gap_eV": 0.29, "magnetic_order": "none"}, "run_times": {"this_property": ["HSE06 single point (10 atoms, 4×4×4 k-mesh): 11 s on 16 vCPUs (Intel Xeon).", "HSE06 single point with band energies (10 atoms, 4×4×4 k-mesh, bands at 2 k-points): 14 s on 16 vCPUs (Intel Xeon).", "r²SCAN+SOC single point with band energies (10 atoms, 4×4×4 k-mesh, with a search for the band edges over many further k-points): 8 s on 16 vCPUs (Intel Xeon).", "HSE06+SOC single point (10 atoms, 4×4×4 k-mesh): 73 s on 16 vCPUs (Intel Xeon).", "HSE06+SOC single point with band energies (10 atoms, 4×4×4 k-mesh, bands at 2 k-points): 95 s on 32 vCPUs (Intel Xeon).", "r²SCAN single point, 2 runs (10 atoms): 7 s (3×3×3 k-mesh) and 11 s (5×5×5 k-mesh) on 4 vCPUs (Intel Xeon).", "r²SCAN single point with band energies, 4 runs (10 atoms, 5×5×5 k-mesh): from 7 s (bands at 2 k-points) to 13 s (bands at 32 k-points) on 4 vCPUs (Intel Xeon), summing to 36 s.", "Together these used 83 vCPU-minutes."]}}